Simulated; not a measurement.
{"step": "SiClF3* → SiClF2* + F*", "face": "NbSi₂(10-12)", "method": "r²SCAN+rVV10 single points in two plane-wave PAW programs, our DFT code and VASP 6.6.1 (at 600 eV, mostly on its GW or hard potentials, with real-space projectors and from a rough start in RPBE), on a saddle and the minima on its two sides, as rev-vdW-DF2 made them from a learned potential's path. They share the slab of 87 atoms, the k-mesh and the smearing. Both values are without spin, so that they can be compared. rev-vdW-DF2 found no moment at the saddle, though r²SCAN may have a lower, magnetic state. The minima needn't be the lowest states of the reactants and products, and a star marks what is adsorbed. This tests the programs, and says nothing of the functional's own error.", "bonded": {"before": "no bond to the slab", "top": "Si to 1 Si; F to 1 Nb", "after": "Si to 1 Si; F to 1 Nb"}, "top_above_the_minimum_before_it_eV": {"our DFT code": 0.679, "VASP": 0.673, "difference": "0.006 eV, 0.9% of their mean size"}, "top_above_the_minimum_after_it_eV": {"our DFT code": 0.306, "VASP": 0.326, "difference": "0.020 eV, 6.3% of their mean size"}, "run_times": ["r²SCAN+rVV10 single point on a slab in our DFT code, with a search for lower electronic states, 3 runs (92 atoms): 203 to 219 s each on 16 vCPUs (AMD EPYC)."]}